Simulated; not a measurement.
{"material": "amorphous Si₆₃Al₂₈La₉ oxide", "family": "silicate, aluminate and oxynitride glasses", "design": {"Al": 28, "Mg": 0, "Sr": 0, "La": 9, "Y": 0, "Sc": 0, "Ta": 0, "Ti": 0, "nitrogen": 0}, "nominal_atomic_percent": {"Si": 22.38, "Al": 9.95, "La": 3.2, "O": 64.48}, "method": "One small cell of this glass, which a learned potential quenched from the melt. r²SCAN in the DFT code relaxed the atoms without spin, in a cell whose volume the potential had set, and HSE06 was run on the result. A gap lies between a cell's highest filled and lowest empty levels at Γ, so tail and defect states count. The formation energy is from the elements' crystals and O₂ and N₂ molecules, with no correction. The quench is many orders of magnitude faster than any real melt's, and the glass has no hydrogen or pores, so a deposited film may be denser or lighter. This composition may crystallise or unmix when it is really melted.", "check_against_measurements": "None of these values has been checked against measurements.", "atoms_in_the_cell": {"Al": 9, "La": 3, "O": 52, "Si": 17}, "shows_crystalline_order": false, "formation_energy_ev_per_atom": -3.066, "r2scan_gap_ev": 4.471, "hse06_gap_ev": 5.875, "relaxation": {"converged": true, "steps": 7, "energy_change_ev": -0.079, "largest_force_left_ev_per_angstrom": 0.03}, "structure_from_the_learned_potential": {"cubic_cell_side_angstrom": 10.534, "positions_angstrom": {"Al": [[5.611, 9.108, 6.146], [3.476, 4.087, 8.77], [8.165, 4.015, 0.458], [2.058, 6.221, 3.524], [0.369, 4.116, 2.404], [7.772, 2.995, 8.068], [0.631, 1.267, 2.252], [5.697, 2.576, 1.716], [4.668, 6.2, 4.829]], "La": [[7.412, 6.259, 7.403], [2.758, 0.902, 5.352], [0.12, 4.078, 9.207]], "O": [[2.831, 5.731, 5.155], [10.033, 2.498, 3.053], [4.579, 8.101, 8.775], [9.394, 2.554, 7.43], [6.389, 7.718, 2.198], [1.698, 7.91, 3.233], [4.839, 0.107, 9.3], [8.521, 6.612, 3.147], [0.903, 0.968, 6.505], [5.885, 2.151, 0.088], [7.968, 4.412, 9.131], [0.11, 8.666, 9.823], [8.8, 2.421, 10.226], [1.734, 0.097, 3.093], [1.996, 9.252, 0.908], [10.133, 0.556, 1.082], [5.96, 10.169, 4.837], [2.081, 4.387, 7.585], [8.281, 10.405, 9.703], [4.394, 5.542, 9.075], [5.486, 7.369, 5.832], [2.307, 7.174, 9.749], [2.36, 3.107, 5.152], [7.755, 1.595, 4.2], [7.49, 3.03, 2.008], [5.412, 2.157, 5.355], [4.255, 3.565, 1.763], [6.932, 3.931, 6.762], [8.454, 8.107, 8.649], [5.466, 1.346, 2.898], [6.756, 9.307, 7.428], [7.243, 5.43, 1.048], [5.668, 4.788, 4.618], [8.517, 4.168, 4.18], [3.978, 9.083, 2.531], [0.248, 5.378, 3.777], [8.935, 6.202, 5.765], [4.398, 7.15, 0.691], [9.884, 4.388, 1.008], [9.142, 10.389, 7.244], [4.095, 6.652, 3.24], [4.083, 9.81, 6.828], [0.086, 1.041, 9.079], [6.678, 1.671, 8.211], [4.311, 4.221, 6.619], [2.032, 5.036, 2.158], [8.676, 7.596, 0.713], [9.977, 6.182, 9.215], [4.167, 2.52, 8.619], [2.453, 3.995, 10.261], [2.412, 9.633, 8.877], [1.615, 2.697, 1.827]], "Si": [[2.324, 9.186, 2.475], [2.734, 4.338, 6.079], [6.185, 1.109, 4.295], [7.69, 6.789, 1.757], [2.762, 3.798, 1.314], [8.421, 2.802, 3.354], [9.475, 7.56, 9.836], [9.424, 0.929, 10.232], [8.076, 9.683, 8.241], [9.191, 5.662, 4.281], [3.985, 9.593, 8.454], [1.695, 8.681, 9.98], [5.395, 1.643, 9.195], [4.771, 7.683, 2.153], [10.182, 1.097, 7.478], [3.936, 6.928, 9.712], [5.657, 3.71, 5.799]]}}, "structure_relaxed_by_dft": {"cubic_cell_side_angstrom": 10.534, "positions_angstrom": {"Al": [[5.607, 9.111, 6.142], [3.477, 4.076, 8.75], [8.162, 3.996, 0.47], [2.071, 6.216, 3.508], [0.371, 4.103, 2.4], [7.775, 2.986, 8.049], [0.637, 1.249, 2.237], [5.688, 2.572, 1.712], [4.687, 6.2, 4.81]], "La": [[7.485, 6.269, 7.415], [2.791, 0.933, 5.381], [0.103, 4.101, 9.216]], "O": [[2.846, 5.735, 5.152], [10.03, 2.466, 3.048], [4.562, 8.096, 8.782], [9.401, 2.553, 7.423], [6.387, 7.692, 2.226], [1.7, 7.906, 3.233], [4.846, 0.1, 9.305], [8.54, 6.603, 3.143], [0.933, 0.975, 6.525], [5.882, 2.164, 0.075], [7.982, 4.399, 9.12], [0.108, 8.667, 9.838], [8.826, 2.43, 10.233], [1.754, 0.095, 3.101], [2.003, 9.256, 0.908], [10.138, 0.533, 1.077], [5.894, 10.189, 4.828], [2.067, 4.395, 7.578], [8.277, 10.442, 9.682], [4.381, 5.529, 9.089], [5.487, 7.377, 5.812], [2.301, 7.176, 9.756], [2.384, 3.122, 5.163], [7.726, 1.616, 4.237], [7.489, 2.995, 2.007], [5.392, 2.16, 5.407], [4.254, 3.58, 1.738], [6.934, 3.952, 6.762], [8.45, 8.141, 8.66], [5.412, 1.389, 2.935], [6.77, 9.317, 7.406], [7.246, 5.414, 1.056], [5.653, 4.767, 4.613], [8.528, 4.167, 4.141], [3.983, 9.071, 2.531], [0.262, 5.362, 3.781], [8.976, 6.182, 5.758], [4.394, 7.135, 0.693], [9.881, 4.4, 1.019], [9.154, 10.4, 7.226], [4.088, 6.632, 3.223], [4.082, 9.813, 6.839], [0.091, 1.048, 9.074], [6.666, 1.673, 8.192], [4.312, 4.237, 6.658], [2.026, 5.03, 2.144], [8.662, 7.592, 0.716], [9.919, 6.205, 9.195], [4.153, 2.499, 8.615], [2.439, 3.976, 10.249], [2.416, 9.632, 8.883], [1.608, 2.693, 1.823]], "Si": [[2.333, 9.181, 2.477], [2.75, 4.353, 6.094], [6.156, 1.134, 4.319], [7.692, 6.772, 1.762], [2.763, 3.796, 1.298], [8.421, 2.778, 3.348], [9.453, 7.58, 9.843], [9.435, 0.937, 10.229], [8.082, 9.707, 8.231], [9.203, 5.65, 4.266], [3.986, 9.588, 8.459], [1.694, 8.679, 9.977], [5.393, 1.634, 9.185], [4.774, 7.672, 2.151], [10.193, 1.105, 7.477], [3.923, 6.918, 9.709], [5.647, 3.718, 5.826]]}}, "run_times": ["a learned potential's quench at 7 K/ps in LAMMPS, 4 melts to a run, 4 runs (397 to 402 atoms): 3,815 to 3,900 s each on 4 vCPUs (AMD EPYC).", "a learned potential's quench of 6 small cells in LAMMPS (79 atoms): 196 s on 4 vCPUs (AMD EPYC).", "r²SCAN relaxation, 6 runs (79 to 81 atoms): 33 to 134 s each on 16 vCPUs (AMD EPYC, Intel Xeon).", "r²SCAN single point, 6 runs (79 to 81 atoms): 6 to 14 s each on 16 vCPUs (AMD EPYC, Intel Xeon).", "HSE06 single point, 6 runs (79 to 81 atoms): 11 to 35 s each on 16 vCPUs (AMD EPYC, Intel Xeon)."]}